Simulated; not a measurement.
{"formula": "Ta3WMn8", "space_group": "P1", "property": "plasma frequency and Fermi velocity", "method": {"name": "r²SCAN", "program": "The DFT code and BoltzTraP2 26.3.1", "known_error": "In our tests on 28 metals, its plasma frequencies missed the measured ones by 13% in the median and were mostly too high, most of all in the magnets Fe and FeSn, at 1.7 and 2.6 times the measured."}, "notes": ["BoltzTraP2 interpolated the bands from 1806 irreducible k-points. The sums over the Fermi surface are at 300 K, without spin–orbit coupling. The plasma frequency is Drude's, unscreened. All electrons are taken to have one mean free path λ, which isn't calculated. Correlations that make electrons heavier are left out.", "These are the figures of the magnetic order that is given, and can change much with that order.", "The remaining notes are on the crystal's structure and ground state.", "r²SCAN can give a metal moments that are too large, or that the real one lacks, and can choose the wrong order."], "caution": "The crystal's structure or ground state is in some doubt; see the notes after the results.", "structure": {"cell": {"a": 4.911, "b": 4.914, "c": 7.967, "alpha": 89.97, "beta": 89.89, "gamma": 60.07}, "sites": [["Ta", "1a", 0, 0, 0], ["Ta", "1a", 0, 0, 0.3748], ["Ta", "1a", 0.3338, 0.3323, 0.5106], ["W", "1a", 0.33, 0.3357, 0.8769], ["Mn", "1a", 0.0485, 0.478, 0.1884], ["Mn", "1a", 0.3412, 0.8149, 0.6905], ["Mn", "1a", 0.5197, 0.9925, 0.1908], ["Mn", "1a", 0.5236, 0.4836, 0.1895], ["Mn", "1a", 0.6669, 0.6666, 0.9404], ["Mn", "1a", 0.6707, 0.663, 0.4399], ["Mn", "1a", 0.8492, 0.8116, 0.691], ["Mn", "1a", 0.8533, 0.2887, 0.691]], "relaxed_in": "r²SCAN", "starting_structure": "a guess, made by putting other elements into another crystal's structure, and relaxing or resizing it with learned potentials"}, "values": {"plasma_frequency_eV": 1.82, "rms_fermi_velocity_1e5_m_per_s": 1.43, "resistivity_times_mean_free_path_1e-16_ohm_m2": 23.0, "lowest_plasma_frequency_eV": 1.78, "highest_plasma_frequency_eV": 1.85, "resistivity_times_mean_free_path_along_best_axis_1e-16_ohm_m2": 21.2, "resistivity_times_mean_free_path_along_worst_axis_1e-16_ohm_m2": 24.0, "spin_polarisation_of_current_percent": 10}, "ground_state": {"method": "r²SCAN", "program": "dft", "energy_above_hull_meV_per_atom": 46, "magnetic_order": "ferrimagnetic"}, "notes_on_the_results": {"notes": ["The plasma frequency is 1.85 eV at 16° from a, 1.83 at 4° from [01−1] and 1.78 at 30° from the normal to the ac plane, with a root mean square of 1.82.", "The resistivity times λ is 21.2 × 10⁻¹⁶ Ω m² at 5° from [110], 23.9 at 13° from c and 24.0 at 12° from [1−10], with a harmonic mean of 23.0.", "The mean plasma frequency is 1.35 eV for the majority spin and 1.22 eV for the minority spin, which add in squares. In these sums the two spins have 0.54 and 0.32 states per eV and atom, with root-mean-square velocities of 1.34 and 1.56 × 10⁵ m/s. With one relaxation time, the current's spin polarisation is 10%, in favour of the majority spin.", "The remaining notes are on the crystal's structure and ground state.", "The crystal's relaxation began in space group P3m1 with 12 atoms in the primitive cell, and didn't keep that symmetry.", "Against the structure on which the magnetic orders were first compared, the lowest one's relaxation strains the crystal by up to 2.0% and shifts atoms by up to 0.13 Å."]}, "run_times": {"this_property": ["r²SCAN single point with band energies, 9 runs (12 atoms, 700 k-points, spin-polarised): from 1.8 min (bands at 242 k-points) to 2.7 min (bands at 451 k-points) on 16 vCPUs (AMD EPYC), summing to 19 min.", "BoltzTraP2, band interpolation and Boltzmann transport, 3 runs (12 atoms, 18 bands): from 9 s (242 irreducible k-points) to 19 s (1,806 irreducible k-points) on 4 vCPUs (AMD EPYC), summing to 38 s.", "Together these used 5.1 vCPU-hours."]}}